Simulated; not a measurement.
{"material": "amorphous La₅₉Si₄₁ oxynitride with 24% N", "family": "silicate, aluminate and oxynitride glasses", "design": {"Al": 0, "Mg": 0, "Sr": 0, "La": 59, "Y": 0, "Sc": 0, "Ta": 0, "Ti": 0, "nitrogen": 24}, "nominal_atomic_percent": {"La": 23.39, "Si": 16.25, "O": 45.87, "N": 14.48}, "method": "One small cell of this glass, which a learned potential quenched from the melt. r²SCAN in the DFT code relaxed the atoms without spin, in a cell whose volume the potential had set, and HSE06 was run on the result. A gap lies between a cell's highest filled and lowest empty levels at Γ, so tail and defect states count. The formation energy is from the elements' crystals and O₂ and N₂ molecules, with no correction. The quench is many orders of magnitude faster than any real melt's, and the glass has no hydrogen or pores, so a deposited film may be denser or lighter. This composition may crystallise, unmix or lose nitrogen when it is really melted.", "check_against_measurements": "None of these values has been checked against measurements.", "atoms_in_the_cell": {"La": 20, "N": 12, "O": 38, "Si": 13}, "shows_crystalline_order": false, "formation_energy_ev_per_atom": -2.931, "r2scan_gap_ev": 2.891, "hse06_gap_ev": 3.832, "relaxation": {"converged": true, "steps": 16, "energy_change_ev": -0.212, "largest_force_left_ev_per_angstrom": 0.04}, "structure_from_the_learned_potential": {"cubic_cell_side_angstrom": 10.795, "positions_angstrom": {"La": [[8.436, 0.04, 5.662], [6.974, 6.273, 9.607], [9.419, 10.575, 9.993], [2.1, 1.692, 10.606], [1.108, 4.913, 5.704], [1.047, 5.203, 9.093], [4.148, 9.572, 5.782], [10.69, 8.0, 3.994], [8.923, 3.404, 10.791], [3.436, 2.13, 3.901], [1.333, 4.737, 2.084], [10.487, 1.174, 2.528], [1.033, 8.639, 0.72], [7.83, 7.217, 6.12], [5.664, 1.644, 8.664], [6.052, 5.834, 2.645], [4.954, 4.711, 6.281], [4.864, 9.063, 0.413], [8.733, 4.005, 4.47], [6.618, 1.235, 2.461]], "N": [[3.468, 8.624, 8.006], [9.652, 3.434, 6.991], [0.758, 9.283, 8.877], [4.567, 6.865, 9.999], [7.742, 7.285, 1.612], [2.356, 0.889, 5.738], [3.507, 4.391, 0.453], [1.483, 2.91, 7.673], [2.891, 9.844, 10.625], [3.845, 6.847, 1.872], [2.958, 0.589, 8.459], [10.61, 6.692, 1.986]], "O": [[3.127, 5.763, 7.855], [1.265, 9.23, 6.173], [8.544, 1.388, 0.963], [8.579, 4.776, 2.124], [6.502, 9.417, 6.633], [4.165, 2.509, 7.074], [7.867, 5.38, 7.598], [9.144, 5.834, 10.57], [4.249, 7.761, 4.363], [1.916, 6.443, 3.968], [2.117, 8.757, 2.92], [7.764, 8.413, 8.832], [9.723, 6.125, 5.049], [7.813, 0.246, 8.092], [5.78, 10.128, 9.272], [9.49, 9.473, 1.805], [9.652, 8.848, 6.663], [6.971, 3.144, 6.413], [5.024, 2.073, 0.121], [10.193, 1.814, 9.154], [10.624, 0.817, 6.761], [6.708, 5.534, 4.75], [8.406, 1.594, 3.917], [8.179, 8.82, 3.97], [0.199, 3.657, 3.906], [3.228, 4.183, 4.892], [0.47, 3.741, 0.139], [5.23, 3.341, 2.44], [5.129, 0.524, 4.165], [5.484, 6.771, 7.499], [0.407, 0.286, 0.523], [6.258, 4.523, 0.422], [7.5, 3.228, 8.94], [10.794, 10.624, 4.434], [1.959, 6.475, 10.757], [6.797, 9.789, 1.815], [1.946, 2.072, 2.163], [0.46, 6.868, 7.437]], "Si": [[6.918, 9.642, 8.217], [4.953, 3.58, 0.797], [2.696, 1.737, 7.242], [8.059, 3.749, 7.483], [4.052, 7.073, 8.332], [8.051, 8.827, 2.296], [2.533, 9.746, 8.932], [0.31, 8.497, 7.422], [9.112, 6.225, 1.416], [0.922, 0.025, 5.768], [3.056, 7.447, 3.286], [3.532, 6.106, 0.338], [10.685, 2.265, 7.662]]}}, "structure_relaxed_by_dft": {"cubic_cell_side_angstrom": 10.795, "positions_angstrom": {"La": [[8.368, 0.262, 5.722], [6.925, 6.149, 9.536], [9.42, 10.457, 10.066], [2.006, 1.618, 10.59], [1.33, 5.075, 5.717], [0.944, 5.2, 9.018], [4.06, 9.64, 5.82], [10.637, 8.057, 3.993], [8.95, 3.346, 10.657], [3.397, 2.209, 3.858], [1.254, 4.76, 2.044], [10.461, 1.17, 2.527], [1.063, 8.6, 0.726], [7.822, 7.287, 6.082], [5.581, 1.514, 8.775], [5.889, 5.828, 2.657], [5.096, 4.67, 6.34], [4.858, 8.97, 0.44], [8.82, 4.119, 4.411], [6.608, 1.195, 2.435]], "N": [[3.423, 8.56, 7.946], [9.815, 3.655, 7.661], [0.768, 9.312, 8.872], [4.538, 6.814, 9.959], [7.683, 7.182, 1.649], [2.324, 0.994, 5.708], [3.512, 4.415, 0.571], [1.603, 2.883, 7.794], [2.918, 9.818, 10.599], [3.723, 6.961, 1.817], [3.075, 0.507, 8.366], [10.572, 6.707, 1.959]], "O": [[3.137, 5.708, 7.762], [1.263, 9.391, 6.195], [8.544, 1.344, 0.864], [8.734, 4.646, 2.053], [6.47, 9.517, 6.647], [4.256, 2.474, 7.062], [7.675, 5.259, 7.346], [9.103, 5.815, 10.527], [4.208, 7.856, 4.316], [1.89, 6.522, 3.957], [2.054, 8.858, 2.959], [7.733, 8.314, 8.75], [9.68, 6.188, 5.073], [7.829, 0.208, 8.203], [5.786, 10.018, 9.295], [9.43, 9.394, 1.811], [9.633, 8.913, 6.676], [7.541, 2.794, 6.298], [4.959, 2.062, 0.168], [10.417, 1.602, 9.287], [10.582, 1.018, 6.743], [6.699, 5.499, 4.704], [8.408, 1.621, 3.824], [8.121, 8.754, 3.983], [0.317, 3.731, 4.071], [3.424, 4.318, 4.879], [0.454, 3.745, 0.084], [5.255, 3.305, 2.451], [5.084, 0.618, 4.107], [5.47, 6.762, 7.469], [0.432, 0.164, 0.641], [6.252, 4.501, 0.419], [7.279, 3.298, 8.888], [10.695, 10.7, 4.487], [1.909, 6.413, 10.69], [6.748, 9.715, 1.834], [1.866, 2.11, 2.129], [0.541, 6.963, 7.317]], "Si": [[6.929, 9.606, 8.225], [4.95, 3.578, 0.823], [2.767, 1.736, 7.236], [8.131, 3.693, 7.526], [4.031, 7.028, 8.283], [7.992, 8.75, 2.313], [2.553, 9.705, 8.905], [0.314, 8.576, 7.389], [9.087, 6.172, 1.383], [0.869, 0.162, 5.77], [3.002, 7.55, 3.266], [3.484, 6.102, 0.314], [0.004, 2.291, 7.855]]}}, "run_times": ["a learned potential's quench at 7 K/ps in LAMMPS, 4 melts to a run, 4 runs (401 atoms): 4,186 to 4,914 s each on 4 vCPUs (AMD EPYC).", "a learned potential's quench of 6 small cells in LAMMPS (83 atoms): 253 s on 4 vCPUs (AMD EPYC).", "r²SCAN relaxation, 6 runs (78 to 83 atoms): 34 to 195 s each on 16 vCPUs (AMD EPYC, Intel Xeon).", "r²SCAN single point, 6 runs (78 to 83 atoms): 7 to 21 s each on 16 vCPUs (AMD EPYC, Intel Xeon).", "HSE06 single point, 6 runs (78 to 83 atoms): 15 to 76 s each on 16 vCPUs (AMD EPYC, Intel Xeon)."]}